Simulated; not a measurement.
{"material": "P6₃/mmc BaAgP(10-10) on F-43m InP(110)", "family": "junctions of semiconductors and insulators", "design": {"substrate": "InP", "film": "BaAgP", "fit": 1}, "method": "One abrupt interface between two stoichiometric slabs in vacuum, at 0 K, with the film strained to the substrate. Indices are on the axes of each space group's standard setting. Each crystal was relaxed beforehand in r²SCAN+rVV10 in VASP. The learned potential PET-MAD ranked its faces and endings, and with D3 chose the arrangement, and but for magnetic metals and some other magnets set the film's thinning and inner displacements and each slab's far face, which DFT holds as they are. r²SCAN+rVV10 in our DFT code (PAW, 480 eV, dipole correction) relaxed up to 6 Å on each side of the interface, and the same atoms of each slab alone, for up to three pairs of endings. The values are those of the pair with the highest work of separation less the cost of its two cuts, which is the potential's less what the bare slabs gain in DFT. Band edges are those of the unstrained bulk crystals in HSE06, plus any spin–orbit shift from r²SCAN in VASP, lined up by the atoms' potentials in each slab's middle, and followed to the interface along any field there.", "check_against_measurements": {"summary": "The valence offsets were compared with published measurements on 103 pairs, whatever face was measured, and the conduction offsets on 40, many of them derived from measured gaps. They were 0.91 and 0.93 eV off (root mean square). Half of the valence offsets were within 0.38 eV, but 19 missed by over 1 eV, and the worst by 3.9 eV. Sorted afterwards, those with a face that is said to be made neutral by a partly filled plane, or with a warning of a field, did no better than predicting no change, and those with a gap of over 6 eV were about 1.2 eV off. The work and the dipole are unchecked. About a fifth of the library was added after this comparison: most of its magnets, ordered alloys and semimetals, every crystal of over 24 atoms, and those with Pr, Nd or a noble gas.", "properties": {"valence offset": {"bar": "missed, with a mean error in a change of 0.92 eV, against a bar of 0.35 and 1.76 for predicting no change", "least_change_taken_as_resolved": "0.95 eV"}, "conduction offset": {"bar": "missed, with a mean error in a change of 0.70 eV, against a bar of 0.35 and 1.42 for predicting no change", "least_change_taken_as_resolved": "0.95 eV"}}}, "known_limit": "Our DFT code often warns that a k-mesh, which is shifted off Γ, lacks the crystal's symmetry. For 107 bulk crystals with that warning, the HSE06 gaps were within 0.1 eV of VASP's. Its effect on the slabs is untested.", "warnings": ["Nothing tests how far the two crystals would react in time, or whether this interface could be grown. Other faces, endings or oxygen contents can give very different values."], "caution": "Some of these results are doubtful; see the notes after them.", "substrate": {"formula": "InP", "space_group": "F-43m", "lattice_lengths_A": [5.886, 5.886, 5.886], "face": "(110)", "cells_in_the_ending": 1, "outer_planes_before_relaxing": "InP, InP at 2.1 Å", "on_the_relaxed_bare_face": "each element's outermost atom lies at a depth of 0.0 Å for P and 0.7 Å for In", "hse06_gap_eV": 1.38, "r2scan_rvv10_gap_without_spin_orbit_coupling_eV": 1.06, "spin_orbit_coupling_included": true, "bare_ionisation_energy_eV": 5.61, "bare_electron_affinity_eV": 4.23}, "film": {"formula": "BaAgP", "space_group": "P6_3/mmc", "lattice_lengths_A": [4.484, 4.484, 8.865], "face": "(10-10)", "cells_in_the_ending": 1, "outer_planes_before_relaxing": "Ag, P at 1.3 Å, Ba₂ at 2.6 Å", "on_the_relaxed_bare_face": "each element's outermost atom lies at a depth of 0.0 Å for Ag, 0.9 Å for P and 2.2 Å for Ba", "note": "The lattice lengths are the unstrained crystal's, and the bare levels the strained film's.", "hse06_gap_eV": 0.73, "r2scan_rvv10_gap_without_spin_orbit_coupling_eV": 0.39, "spin_orbit_coupling_included": true, "bare_ionisation_energy_eV": 3.68, "bare_electron_affinity_eV": 2.95}, "fit": "3 cells of BaAgP(10-10) on 5 of InP(110), with [1-21-3] along [1-11], in 122.5 Å² and 218 atoms; the film is strained by +4.1% and −1.3% in the plane and −0.6% along its normal", "values": {"valence_offset_eV": 1.24, "conduction_offset_eV": 0.59, "work_of_separation_J_per_m2": 0.73, "shortest_distance_across_A": 2.31, "interface_dipole_eV": -0.69, "alignment": "staggered (type II), with the lower conduction edge in InP and the higher valence edge in BaAgP"}, "standard_errors": {"valence_offset_eV": 0.2, "conduction_offset_eV": 0.2, "interface_dipole_eV": 0.2}, "definitions": {"valence_offset_eV": "The film's valence edge less the substrate's.", "conduction_offset_eV": "The film's conduction edge less the substrate's.", "work_of_separation_J_per_m2": "The energy to part the interface into two relaxed slabs, with the film still strained.", "shortest_distance_across_A": "The shortest distance between an atom of the substrate and one of the film.", "interface_dipole_eV": "How far joining raises the film's levels against the substrate's, from where a common vacuum level puts them.", "standard_errors": "Rough allowances for tied endings, a field in a slab, charge in r²SCAN's bands or a semimetal's gap on the k-mesh. They aren't statistical, and leave out the method's own error."}, "search": ["the learned potential PET-MAD, with D3's dispersion, relaxed 32 placings, and has a work of separation of 0.76 J/m² for this one", "InP ends, before relaxing and in one cell of its face, in InP, InP at 2.1 Å", "BaAgP ends, before relaxing and in one cell of its face, in Ag, P at 1.3 Å, Ba₂ at 2.6 Å"], "other_endings": [], "bonding": "shortest distance across 2.31 Å (Ag–P, the film's atom first); contacts within 1.17 times their covalent radii and 0.7 Å of both atoms' shortest: Ag–P 1.6 per nm² at 2.31–2.46 Å, P–In 2.4 per nm² at 2.55–2.66 Å, Ag–In 0.8 per nm² at 3.10 Å, Ba–P 4.1 per nm² at 3.32–3.75 Å, Ba–In 1.6 per nm² at 4.16–4.17 Å", "structure": {"cell_A": [[-8.324, 5.886, 0.0], [-4.162, -11.772, 0.0], [0.0, 0.0, 60.48]], "symbols": "In P In P In P In P In P In P In P In P In P In P In P In P In P In P In P In P In P In P In P In P In P In P In P In P In P In P In P In P In P In P In P In P In P In P In P In P In P In P In P In P In P In P In P In P In P In P In P In P In P In P In P In P In P In P In P Ag P Ba Ba Ag P Ag P Ba Ba Ag P Ag P Ba Ba Ag P Ag P Ba Ba Ag P Ag P Ba Ba Ag P Ag P Ba Ba P Ag Ag P Ba Ba Ag P Ag P Ba Ba Ag P Ag P Ba Ba Ag P Ag P Ba Ba Ag P Ag P Ba Ba Ag P Ag P Ba Ba P Ag Ag P Ba Ba Ag P Ag P Ba Ba Ag P Ag P Ba Ba Ag P Ag P Ba Ba Ag P Ag P Ba Ba Ag P Ag P Ba Ba P Ag", "substrate_atoms": 110, "positions_from_the_learned_potential_A": [[-8.33, -6.3, 7.92], [-6.24, -1.65, 7.26], [-6.24, -2.96, 9.48], [-8.32, -4.42, 9.58], [-8.32, -5.91, 11.67], [-6.24, -1.5, 11.61], [-6.24, -2.94, 13.72], [-8.32, -4.41, 13.72], [-8.32, -5.89, 15.8], [-6.24, -1.47, 15.8], [-6.24, -2.94, 17.88], [-8.32, -4.41, 17.88], [-8.32, -5.89, 19.96], [-6.24, -1.47, 19.96], [-6.24, -2.94, 22.04], [-8.32, -4.41, 22.04], [-8.36, -5.95, 24.05], [-6.25, -1.41, 24.07], [-6.25, -2.86, 26.12], [-8.37, -4.33, 26.05], [-8.5, -6.11, 27.74], [-6.16, -1.87, 28.39], [-8.33, -0.42, 7.92], [-6.24, 4.23, 7.26], [-6.24, 2.93, 9.48], [-8.32, 1.47, 9.58], [-8.32, -0.02, 11.67], [-6.24, 4.38, 11.61], [-6.24, 2.94, 13.72], [-8.32, 1.47, 13.72], [-8.32, 0.0, 15.8], [-6.24, 4.41, 15.8], [-6.24, 2.94, 17.88], [-8.32, 1.47, 17.88], [-8.32, 0.0, 19.96], [-6.24, 4.41, 19.96], [-6.24, 2.94, 22.04], [-8.32, 1.47, 22.04], [-8.31, 0.08, 24.18], [-6.26, 4.35, 24.2], [-6.23, 2.93, 26.37], [-8.26, 1.4, 26.4], [-8.16, -0.32, 28.37], [-6.25, 4.36, 28.59], [-4.16, -6.3, 7.92], [-2.08, -1.65, 7.26], [-2.08, -2.96, 9.48], [-4.16, -4.42, 9.58], [-4.16, -5.91, 11.67], [-2.08, -1.5, 11.61], [-2.08, -2.94, 13.72], [-4.16, -4.41, 13.72], [-4.16, -5.89, 15.8], [-2.08, -1.47, 15.8], [-2.08, -2.94, 17.88], [-4.16, -4.41, 17.88], [-4.16, -5.89, 19.96], [-2.08, -1.47, 19.96], [-2.08, -2.94, 22.04], [-4.16, -4.41, 22.04], [-4.17, -5.92, 24.03], [-2.08, -1.52, 24.18], [-1.95, -2.92, 26.35], [-4.14, -4.24, 25.97], [-4.34, -6.05, 27.58], [-2.02, -1.64, 28.55], [-4.16, -0.42, 7.92], [-6.24, -7.54, 7.26], [-6.24, -8.84, 9.48], [-4.16, 1.47, 9.58], [-4.16, -0.02, 11.67], [-6.24, -7.39, 11.61], [-6.24, -8.83, 13.72], [-4.16, 1.47, 13.72], [-4.16, 0.0, 15.8], [-6.24, -7.36, 15.8], [-6.24, -8.83, 17.88], [-4.16, 1.47, 17.88], [-4.16, 0.0, 19.96], [-6.24, -7.36, 19.96], [-6.24, -8.83, 22.04], [-4.16, 1.47, 22.04], [-4.13, 0.01, 24.14], [-6.25, -7.39, 24.17], [-6.3, -8.89, 26.25], [-4.19, 1.39, 26.3], [-4.16, -0.26, 28.28], [-6.36, -7.25, 28.4], [-8.33, 5.47, 7.92], [-10.41, -1.65, 7.26], [-10.4, -2.96, 9.48], [-4.16, -10.31, 9.58], [-8.32, 5.87, 11.67], [-10.4, -1.5, 11.61], [-10.41, -2.94, 13.72], [-4.16, -10.3, 13.72], [0.0, 0.0, 15.8], [-10.41, -1.47, 15.8], [-10.41, -2.94, 17.88], [-4.16, -10.3, 17.88], [0.0, 0.0, 19.96], [-10.41, -1.47, 19.96], [-10.41, -2.94, 22.04], [-4.16, -10.3, 22.04], [-0.02, -0.04, 24.1], [-10.38, -1.43, 24.04], [-10.51, -2.95, 26.04], [-4.21, -10.36, 26.21], [-0.03, -0.03, 28.33], [-10.49, -1.3, 27.96], [-6.73, 4.65, 53.22], [-8.81, -6.14, 52.31], [-3.59, -1.19, 50.97], [-5.73, 2.65, 50.96], [-8.82, 3.68, 49.74], [-6.74, -0.25, 49.75], [-4.65, 0.73, 48.42], [-6.74, 4.66, 48.48], [-1.54, -0.25, 47.15], [-7.78, -8.1, 47.15], [-6.74, 4.66, 45.87], [-4.66, 0.73, 45.86], [-2.58, 1.71, 44.58], [-8.82, -6.13, 44.59], [-3.62, -1.23, 43.29], [-5.7, 2.69, 43.29], [-8.82, 3.68, 42.01], [-6.74, -0.25, 42.0], [-4.66, 0.73, 40.72], [-6.74, 4.66, 40.73], [-1.54, -0.25, 39.43], [-7.78, -8.1, 39.44], [-6.74, 4.66, 38.15], [-4.66, 0.73, 38.14], [-2.58, 1.71, 36.86], [-8.82, -6.13, 36.87], [-3.62, -1.23, 35.58], [-5.7, 2.69, 35.58], [-8.79, 3.61, 34.27], [-6.6, -0.42, 34.34], [-4.89, 0.87, 33.0], [-6.71, 4.66, 33.11], [-1.95, -0.29, 32.05], [-8.19, -7.75, 31.48], [-4.08, 1.12, 30.46], [-6.14, -9.38, 29.62], [-2.57, -3.19, 53.22], [-8.81, 3.67, 52.31], [-7.76, -3.15, 50.97], [-9.89, 0.69, 50.96], [-4.66, -4.17, 49.74], [-10.9, -2.21, 49.75], [-8.82, -1.23, 48.42], [-2.58, -3.19, 48.48], [-5.7, -2.21, 47.15], [-7.78, 1.71, 47.15], [-2.58, -3.19, 45.87], [-8.82, -1.23, 45.86], [-6.74, -0.25, 44.58], [-8.82, 3.68, 44.59], [-7.78, -3.19, 43.29], [-9.86, 0.73, 43.29], [-4.66, -4.17, 42.01], [-10.9, -2.21, 42.0], [-8.82, -1.23, 40.72], [-2.58, -3.19, 40.73], [-5.7, -2.21, 39.43], [-7.78, 1.71, 39.44], [-2.58, -3.19, 38.15], [-8.82, -1.23, 38.14], [-6.74, -0.25, 36.86], [-8.82, 3.68, 36.87], [-7.78, -3.19, 35.58], [-9.86, 0.73, 35.58], [-4.69, -4.21, 34.29], [-10.91, -2.16, 34.17], [-8.74, -1.08, 33.16], [-2.68, -3.23, 33.04], [-5.72, -2.29, 31.63], [-8.45, 2.97, 30.89], [-8.63, -0.1, 30.88], [-6.4, 0.75, 30.58], [-6.73, -5.16, 53.22], [-4.65, -4.18, 52.31], [-11.92, -5.12, 50.97], [-5.73, -7.16, 50.96], [-8.82, -6.13, 49.74], [-2.58, 1.71, 49.75], [-4.65, -9.08, 48.42], [-6.74, -5.15, 48.48], [-9.86, -4.17, 47.15], [-3.62, -6.13, 47.15], [-6.74, -5.15, 45.87], [-4.66, -9.08, 45.86], [-10.9, -2.21, 44.58], [-4.66, -4.17, 44.59], [-11.94, -5.15, 43.29], [-5.7, -7.12, 43.29], [-8.82, -6.13, 42.01], [-2.58, 1.71, 42.0], [-4.66, -9.08, 40.72], [-6.74, -5.15, 40.73], [-9.86, -4.17, 39.43], [-3.62, -6.13, 39.44], [-6.74, -5.15, 38.15], [-4.66, -9.08, 38.14], [-10.9, -2.21, 36.86], [-4.66, -4.17, 36.87], [-11.94, -5.15, 35.58], [-5.7, -7.12, 35.58], [-8.77, -6.16, 34.35], [-2.67, 1.87, 34.26], [-4.69, -9.15, 33.02], [-6.73, -5.13, 32.97], [-9.71, -4.16, 31.9], [-3.41, -6.1, 31.59], [-4.14, -10.41, 30.63], [-11.41, -2.97, 29.27]], "relaxed_positions_A": [[-8.33, -6.3, 7.92], [-6.24, -1.65, 7.26], [-6.24, -2.96, 9.48], [-8.32, -4.42, 9.58], [-8.32, -5.91, 11.67], [-6.24, -1.5, 11.61], [-6.24, -2.94, 13.72], [-8.32, -4.41, 13.72], [-8.32, -5.89, 15.8], [-6.24, -1.47, 15.8], [-6.24, -2.94, 17.88], [-8.32, -4.41, 17.88], [-8.32, -5.89, 19.96], [-6.24, -1.47, 19.96], [-6.24, -2.94, 22.04], [-8.32, -4.41, 22.04], [-8.36, -5.94, 24.06], [-6.26, -1.41, 24.07], [-6.26, -2.87, 26.14], [-8.38, -4.33, 26.07], [-8.5, -6.13, 27.76], [-6.17, -1.89, 28.41], [-8.33, -0.42, 7.92], [-6.24, 4.23, 7.26], [-6.24, 2.93, 9.48], [-8.32, 1.47, 9.58], [-8.32, -0.02, 11.67], [-6.24, 4.38, 11.61], [-6.24, 2.94, 13.72], [-8.32, 1.47, 13.72], [-8.32, 0.0, 15.8], [-6.24, 4.41, 15.8], [-6.24, 2.94, 17.88], [-8.32, 1.47, 17.88], [-8.32, 0.0, 19.96], [-6.24, 4.41, 19.96], [-6.24, 2.94, 22.04], [-8.32, 1.47, 22.04], [-8.31, 0.08, 24.19], [-6.26, 4.34, 24.2], [-6.24, 2.92, 26.39], [-8.27, 1.39, 26.4], [-8.18, -0.33, 28.4], [-6.26, 4.33, 28.6], [-4.16, -6.3, 7.92], [-2.08, -1.65, 7.26], [-2.08, -2.96, 9.48], [-4.16, -4.42, 9.58], [-4.16, -5.91, 11.67], [-2.08, -1.5, 11.61], [-2.08, -2.94, 13.72], [-4.16, -4.41, 13.72], [-4.16, -5.89, 15.8], [-2.08, -1.47, 15.8], [-2.08, -2.94, 17.88], [-4.16, -4.41, 17.88], [-4.16, -5.89, 19.96], [-2.08, -1.47, 19.96], [-2.08, -2.94, 22.04], [-4.16, -4.41, 22.04], [-4.17, -5.93, 24.04], [-2.08, -1.52, 24.17], [-1.95, -2.91, 26.36], [-4.14, -4.23, 25.95], [-4.35, -6.04, 27.57], [-2.03, -1.67, 28.56], [-4.16, -0.42, 7.92], [-6.24, -7.54, 7.26], [-6.24, -8.84, 9.48], [-4.16, 1.47, 9.58], [-4.16, -0.02, 11.67], [-6.24, -7.39, 11.61], [-6.24, -8.83, 13.72], [-4.16, 1.47, 13.72], [-4.16, 0.0, 15.8], [-6.24, -7.36, 15.8], [-6.24, -8.83, 17.88], [-4.16, 1.47, 17.88], [-4.16, 0.0, 19.96], [-6.24, -7.36, 19.96], [-6.24, -8.83, 22.04], [-4.16, 1.47, 22.04], [-4.14, 0.01, 24.15], [-6.26, -7.39, 24.16], [-6.31, -8.9, 26.25], [-4.19, 1.38, 26.31], [-4.17, -0.27, 28.33], [-6.35, -7.3, 28.39], [-8.33, 5.47, 7.92], [-10.41, -1.65, 7.26], [-10.4, -2.96, 9.48], [-4.16, -10.31, 9.58], [-8.32, 5.87, 11.67], [-10.4, -1.5, 11.61], [-10.41, -2.94, 13.72], [-4.16, -10.3, 13.72], [0.0, 0.0, 15.8], [-10.41, -1.47, 15.8], [-10.41, -2.94, 17.88], [-4.16, -10.3, 17.88], [0.0, 0.0, 19.96], [-10.41, -1.47, 19.96], [-10.41, -2.94, 22.04], [-4.16, -10.3, 22.04], [-0.02, -0.04, 24.11], [-10.38, -1.43, 24.05], [-10.54, -2.95, 26.06], [-4.22, -10.37, 26.22], [-0.04, -0.05, 28.36], [-10.52, -1.29, 27.97], [-6.73, 4.67, 53.25], [-8.81, -6.13, 52.34], [-3.59, -1.18, 50.99], [-5.72, 2.67, 50.99], [-8.82, 3.69, 49.77], [-6.73, -0.24, 49.77], [-4.65, 0.74, 48.44], [-6.74, 4.67, 48.5], [-1.53, -0.24, 47.18], [-7.77, -8.08, 47.18], [-6.73, 4.67, 45.89], [-4.65, 0.74, 45.88], [-2.57, 1.73, 44.6], [-8.81, -6.12, 44.61], [-3.61, -1.22, 43.32], [-5.69, 2.71, 43.32], [-8.81, 3.69, 42.04], [-6.73, -0.24, 42.03], [-4.65, 0.74, 40.75], [-6.73, 4.67, 40.76], [-1.53, -0.24, 39.46], [-7.77, -8.08, 39.46], [-6.73, 4.67, 38.18], [-4.65, 0.74, 38.17], [-2.57, 1.73, 36.89], [-8.81, -6.12, 36.9], [-3.61, -1.22, 35.6], [-5.69, 2.71, 35.6], [-8.8, 3.64, 34.3], [-6.59, -0.43, 34.36], [-4.84, 0.85, 33.05], [-6.7, 4.66, 33.15], [-1.96, -0.27, 32.04], [-8.17, -7.75, 31.58], [-4.08, 1.17, 30.44], [-6.1, -9.37, 29.68], [-2.57, -3.18, 53.25], [-8.81, 3.68, 52.34], [-7.75, -3.14, 50.99], [-9.88, 0.7, 50.99], [-4.66, -4.16, 49.77], [-10.89, -2.2, 49.77], [-8.81, -1.22, 48.44], [-2.57, -3.18, 48.5], [-5.69, -2.2, 47.18], [-7.77, 1.73, 47.18], [-2.57, -3.18, 45.89], [-8.81, -1.22, 45.88], [-6.73, -0.24, 44.6], [-8.81, 3.69, 44.61], [-7.77, -3.18, 43.32], [-9.85, 0.74, 43.32], [-4.65, -4.16, 42.04], [-10.89, -2.2, 42.03], [-8.81, -1.22, 40.75], [-2.57, -3.18, 40.76], [-5.69, -2.2, 39.46], [-7.77, 1.73, 39.46], [-2.57, -3.18, 38.18], [-8.81, -1.22, 38.17], [-6.73, -0.24, 36.89], [-8.81, 3.69, 36.9], [-7.77, -3.18, 35.6], [-9.85, 0.74, 35.6], [-4.68, -4.2, 34.32], [-10.9, -2.16, 34.19], [-8.74, -1.11, 33.16], [-2.67, -3.2, 33.07], [-5.71, -2.31, 31.69], [-8.41, 2.99, 30.95], [-8.61, -0.09, 30.9], [-6.36, 0.75, 30.66], [-6.73, -5.14, 53.25], [-4.64, -4.17, 52.34], [-11.91, -5.1, 50.99], [-5.72, -7.14, 50.99], [-8.82, -6.12, 49.77], [-2.57, 1.73, 49.77], [-4.65, -9.07, 48.44], [-6.74, -5.14, 48.5], [-9.85, -4.16, 47.18], [-3.61, -6.12, 47.18], [-6.73, -5.14, 45.89], [-4.65, -9.07, 45.88], [-10.9, -2.2, 44.6], [-4.65, -4.16, 44.61], [-11.93, -5.14, 43.32], [-5.69, -7.1, 43.32], [-8.81, -6.12, 42.04], [-2.57, 1.72, 42.03], [-4.65, -9.07, 40.75], [-6.73, -5.14, 40.76], [-9.85, -4.16, 39.46], [-3.61, -6.12, 39.46], [-6.73, -5.14, 38.18], [-4.65, -9.07, 38.17], [-10.9, -2.2, 36.89], [-4.65, -4.16, 36.9], [-11.93, -5.14, 35.6], [-5.69, -7.1, 35.6], [-8.76, -6.13, 34.39], [-2.66, 1.88, 34.26], [-4.67, -9.12, 33.03], [-6.7, -5.14, 32.99], [-9.68, -4.16, 31.95], [-3.4, -6.04, 31.63], [-4.11, -10.43, 30.63], [-11.4, -2.93, 29.33]], "largest_force_eV_per_A": 0.017}, "notes_on_the_results": {"warnings": ["In r²SCAN's narrower gaps the two crystals' bands overlap, so charge that passes between them may make the offsets too small.", "The joined cell has rearranged, moving an atom of Ag in BaAgP by 1.8 Å, and another search could end elsewhere.", "The crystals have begun to react or mix, and the values include that. These atoms have lost at least half of their shortest bonds to their own crystal, and are bonded to the other: 1 Ag of BaAgP (from P to P)."]}, "run_times": ["structure search with the learned potential PET-MAD and D3 (218 atoms): 335 s on 16 vCPUs (Intel Xeon).", "r²SCAN+rVV10 potentials and edges of a bulk crystal in our DFT code, 2 runs (2 to 6 atoms): 8 to 13 s each on 16 vCPUs (AMD EPYC, Intel Xeon).", "HSE06 band edges of a bulk crystal in our DFT code, 2 runs (2 to 6 atoms): 8 to 19 s each on 16 vCPUs (AMD EPYC, Intel Xeon).", "r²SCAN+rVV10 relaxation of a slab in our DFT code, 3 runs (108 to 218 atoms): 81 to 1,173 s each on 16 vCPUs (AMD EPYC, Intel Xeon).", "r²SCAN+rVV10 single point of a slab in our DFT code, 3 runs (108 to 218 atoms): 64 to 479 s each on 16 vCPUs (AMD EPYC, Intel Xeon)."]}